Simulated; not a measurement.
{"formula": "TiNbP", "space_group": "Pnma", "property": "plasma frequency and Fermi velocity", "method": {"name": "r²SCAN", "program": "The DFT code and BoltzTraP2 26.3.1", "known_error": "In our tests on 28 metals, its plasma frequencies missed the measured ones by 13% in the median and were mostly too high, most of all in the magnets Fe and FeSn, at 1.7 and 2.6 times the measured."}, "notes": ["BoltzTraP2 interpolated the bands from 3401 irreducible k-points. The sums over the Fermi surface are at 300 K, without spin–orbit coupling. The plasma frequency is Drude's, unscreened. All electrons are taken to have one mean free path λ, which isn't calculated. Correlations that make electrons heavier are left out."], "caution": "The crystal's structure or ground state is in some doubt; see the notes after the results.", "structure": {"cell": {"a": 6.478, "b": 3.464, "c": 8.013}, "sites": [["Ti", "4c", 0.1425, 0.25, 0.0625], ["Nb", "4c", 0.0354, 0.25, 0.6736], ["P", "4c", 0.2594, 0.25, 0.3617]], "relaxed_in": "r²SCAN", "starting_structure": "a guess, made by putting other elements into another crystal's structure, and relaxing or resizing it with learned potentials"}, "values": {"plasma_frequency_eV": 2.77, "rms_fermi_velocity_1e5_m_per_s": 3.66, "resistivity_times_mean_free_path_1e-16_ohm_m2": 24.9, "lowest_plasma_frequency_eV": 2.61, "highest_plasma_frequency_eV": 2.93, "resistivity_times_mean_free_path_along_best_axis_1e-16_ohm_m2": 24.0, "resistivity_times_mean_free_path_along_worst_axis_1e-16_ohm_m2": 26.6}, "ground_state": {"method": "r²SCAN", "program": "dft", "energy_above_hull_meV_per_atom": 0, "magnetic_order": "none"}, "notes_on_the_results": {"notes": ["The plasma frequency is 2.93 eV along c, 2.75 along a and 2.61 along b, with a root mean square of 2.77. On their own k-mesh, these sums have 0.33 states per eV and atom at the Fermi level.", "The resistivity times λ is 24.0 × 10⁻¹⁶ Ω m² along c, 24.1 along a and 26.6 along b, with a harmonic mean of 24.9.", "The remaining notes are on the crystal's structure and ground state.", "Learned potentials relaxed some other structures of this formula and put them higher, and DFT didn't calculate them, so one may still be lower."]}, "run_times": {"this_property": ["r²SCAN single point with band energies, 11 runs (12 atoms, 240 k-points): from 8 s (bands at 84 k-points) to 31 s (bands at 1,133 k-points) on 16 vCPUs (AMD EPYC), summing to 3.5 min.", "BoltzTraP2, band interpolation and Boltzmann transport, 4 runs (12 atoms, 8 bands): from 3 s (84 irreducible k-points) to 10 s (1,337 irreducible k-points) on 4 vCPUs (Intel Xeon), summing to 20 s.", "BoltzTraP2, band interpolation and Boltzmann transport (12 atoms, 8 bands, 3,401 irreducible k-points): 41 s on 32 vCPUs (AMD EPYC).", "Together these used 78 vCPU-minutes."]}}